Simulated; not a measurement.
{"material": "Pa-3 RuTe₂(111) on Pnma SnS(100)", "family": "junctions of semiconductors and insulators", "design": {"substrate": "SnS", "film": "RuTe2", "fit": 1}, "method": "One abrupt interface between two stoichiometric slabs in vacuum, at 0 K, with the film strained to the substrate. Indices are on the axes of each space group's standard setting. Each crystal was relaxed beforehand in r²SCAN+rVV10 in VASP. The learned potential PET-MAD ranked its faces and endings, and with D3 chose the arrangement, and but for magnetic metals and some other magnets set the film's thinning and inner displacements and each slab's far face, which DFT holds as they are. r²SCAN+rVV10 in our DFT code (PAW, 480 eV, dipole correction) relaxed up to 6 Å on each side of the interface, and the same atoms of each slab alone, for up to three pairs of endings. The values are those of the pair with the highest work of separation less the cost of its two cuts, which is the potential's less what the bare slabs gain in DFT. Band edges are those of the unstrained bulk crystals in HSE06, plus any spin–orbit shift from r²SCAN in VASP, lined up by the atoms' potentials in each slab's middle, and followed to the interface along any field there.", "check_against_measurements": {"summary": "The valence offsets were compared with published measurements on 103 pairs, whatever face was measured, and the conduction offsets on 40, many of them derived from measured gaps. They were 0.91 and 0.93 eV off (root mean square). Half of the valence offsets were within 0.38 eV, but 19 missed by over 1 eV, and the worst by 3.9 eV. Sorted afterwards, those with a face that is said to be made neutral by a partly filled plane, or with a warning of a field, did no better than predicting no change, and those with a gap of over 6 eV were about 1.2 eV off. The work and the dipole are unchecked. About a fifth of the library was added after this comparison: most of its magnets, ordered alloys and semimetals, every crystal of over 24 atoms, and those with Pr, Nd or a noble gas.", "properties": {"valence offset": {"bar": "missed, with a mean error in a change of 0.92 eV, against a bar of 0.35 and 1.76 for predicting no change", "least_change_taken_as_resolved": "0.95 eV"}, "conduction offset": {"bar": "missed, with a mean error in a change of 0.70 eV, against a bar of 0.35 and 1.42 for predicting no change", "least_change_taken_as_resolved": "0.95 eV"}}}, "warnings": ["Nothing tests how far the two crystals would react in time, or whether this interface could be grown. Other faces, endings or oxygen contents can give very different values."], "caution": "Some of these results are doubtful; see the notes after them.", "substrate": {"formula": "SnS", "space_group": "Pnma", "lattice_lengths_A": [11.164, 3.962, 4.426], "face": "(100)", "cells_in_the_ending": 1, "outer_planes_before_relaxing": "Sn, S at 0.3 Å, S at 2.6 Å, Sn at 2.9 Å", "on_the_relaxed_bare_face": "each element's outermost atom lies at a depth of 0.0 Å for Sn and 0.4 Å for S", "hse06_gap_eV": 1.23, "r2scan_rvv10_gap_without_spin_orbit_coupling_eV": 1.05, "spin_orbit_coupling_included": true, "bare_ionisation_energy_eV": 4.74, "bare_electron_affinity_eV": 3.51}, "film": {"formula": "RuTe2", "space_group": "Pa-3", "lattice_lengths_A": [6.417, 6.417, 6.417], "face": "(111)", "cells_in_the_ending": 1, "outer_planes_before_relaxing": "Te₃, Te at 0.9 Å, Ru₄ at 1.4 Å, Te at 1.8 Å", "on_the_relaxed_bare_face": "each element's outermost atom lies at a depth of 0.0 Å for Te and 1.2 Å for Ru", "note": "The lattice lengths are the unstrained crystal's, and the bare levels the strained film's.", "hse06_gap_eV": 0.7, "r2scan_rvv10_gap_without_spin_orbit_coupling_eV": 0.26, "spin_orbit_coupling_included": true, "bare_ionisation_energy_eV": 5.91, "bare_electron_affinity_eV": 5.21}, "fit": "1 cell of RuTe₂(111) on 4 of SnS(100), with [1-10] along [001], in 70.1 Å² and 136 atoms; the film is strained by +0.8% and −2.5% in the plane and +0.7% along its normal", "values": {"valence_offset_eV": -0.56, "conduction_offset_eV": -1.09, "work_of_separation_J_per_m2": 0.49, "shortest_distance_across_A": 2.98, "interface_dipole_eV": 0.61, "alignment": "staggered (type II), with the lower conduction edge in RuTe₂ and the higher valence edge in SnS"}, "standard_errors": {"valence_offset_eV": 0.2, "conduction_offset_eV": 0.2, "interface_dipole_eV": 0.2}, "definitions": {"valence_offset_eV": "The film's valence edge less the substrate's.", "conduction_offset_eV": "The film's conduction edge less the substrate's.", "work_of_separation_J_per_m2": "The energy to part the interface into two relaxed slabs, with the film still strained.", "shortest_distance_across_A": "The shortest distance between an atom of the substrate and one of the film.", "interface_dipole_eV": "How far joining raises the film's levels against the substrate's, from where a common vacuum level puts them.", "standard_errors": "Rough allowances for tied endings, a field in a slab, charge in r²SCAN's bands or a semimetal's gap on the k-mesh. They aren't statistical, and leave out the method's own error."}, "search": ["the learned potential PET-MAD, with D3's dispersion, relaxed 32 placings of 2 pairs of endings, and has a work of separation of 0.46 J/m² for this one", "SnS ends, before relaxing and in one cell of its face, in Sn, S at 0.3 Å, S at 2.6 Å, Sn at 2.9 Å", "RuTe₂ ends, before relaxing and in one cell of its face, in Te₃, Te at 0.9 Å, Ru₄ at 1.4 Å, Te at 1.8 Å"], "other_endings": ["in the same DFT with RuTe₂ ending in Te, Te₂ at 0.9 Å, Te at 1.9 Å, Ru₄ at 2.3 Å (the cut goes through a plane of Te₃, and leaves it partly filled, with Te), which ranks 0.09 J/m² behind: valence offset −0.58 eV, conduction offset −1.11 eV, dipole +0.61 eV and work of separation 0.47 J/m², with a bare ionisation energy of 5.92 eV for RuTe₂ and Te–Sn nearest across (its joined cell's furthest atom, of Te, moved 2.16 Å; less sure, for charge in r²SCAN's own bands, states deep in a bare slab's gap, a rearranged joined cell and a rearranged bare slab)"], "bonding": "shortest distance across 2.98 Å (Te–Sn, the film's atom first); contacts within 1.17 times their covalent radii and 0.7 Å of both atoms' shortest: Te–Sn 2.9 per nm² at 2.98–3.20 Å", "structure": {"cell_A": [[0.0, 8.852, 0.0], [-7.924, -4.426, 0.0], [0.0, 0.0, 57.6]], "symbols": "Sn S S Sn Sn S S Sn Sn S S Sn Sn S S Sn Sn S S Sn Sn S S Sn Sn S S Sn Sn S S Sn Sn S S Sn Sn S S Sn Sn S S Sn Sn S S Sn Sn S S Sn Sn S S Sn Sn S S Sn Sn S S Sn Te Te Te Te Ru Ru Ru Ru Te Te Te Te Te Te Te Te Ru Ru Ru Ru Te Te Te Te Te Te Te Te Ru Ru Ru Ru Te Te Te Te Te Te Te Te Ru Ru Ru Ru Te Te Te Te Te Te Te Te Ru Ru Ru Ru Te Te Te Te Te Te Te Te Ru Ru Ru Ru Te Te Te Te", "substrate_atoms": 64, "positions_from_the_learned_potential_A": [[-1.0, 3.97, 6.97], [-2.98, 2.23, 7.33], [-1.0, 4.43, 9.53], [-2.98, 1.74, 9.88], [-0.99, 2.77, 12.58], [-2.97, 0.07, 12.92], [-0.99, 2.28, 15.17], [-2.97, 0.56, 15.51], [-0.99, 3.87, 18.16], [-2.97, 2.14, 18.51], [-0.99, 4.36, 20.75], [-2.97, 1.66, 21.1], [-1.0, 2.77, 23.77], [-2.96, 0.03, 23.96], [-1.04, 2.3, 26.34], [-2.95, 0.51, 26.52], [-1.0, -0.46, 6.97], [-2.98, 6.66, 7.33], [-1.0, 0.01, 9.53], [-2.98, 6.16, 9.88], [-0.99, 7.2, 12.58], [-2.97, 4.5, 12.92], [-0.99, 6.71, 15.17], [-2.97, 4.98, 15.51], [-0.99, 8.3, 18.16], [-2.97, 6.57, 18.51], [-0.99, -0.07, 20.75], [-2.97, 6.08, 21.1], [-0.96, 7.15, 23.79], [-2.97, 4.51, 24.09], [-1.03, 6.77, 26.39], [-2.97, 5.0, 26.77], [-4.96, -0.46, 6.97], [-6.94, -2.19, 7.33], [-4.96, 0.01, 9.53], [-6.94, -2.69, 9.88], [-4.95, -1.66, 12.58], [-6.93, 4.5, 12.92], [-4.95, -2.14, 15.17], [-6.93, -3.87, 15.51], [-4.95, -0.56, 18.16], [-6.93, -2.28, 18.51], [-4.95, -0.07, 20.75], [-6.93, -2.77, 21.1], [-4.96, -1.71, 23.79], [-6.92, 4.48, 24.16], [-4.91, -2.07, 26.38], [-6.92, -3.79, 26.76], [-4.96, 3.97, 6.97], [-6.94, 2.23, 7.33], [-4.96, 4.43, 9.53], [-6.94, 1.74, 9.88], [-4.95, 2.77, 12.58], [-6.93, 0.07, 12.92], [-4.95, 2.28, 15.17], [-6.93, 0.56, 15.51], [-4.95, 3.87, 18.16], [-6.93, 2.14, 18.51], [-4.95, 4.36, 20.75], [-6.93, 1.66, 21.1], [-4.93, 2.78, 23.77], [-6.93, 0.05, 24.13], [-4.89, 2.27, 26.35], [-6.95, 0.6, 26.72], [-7.3, 2.68, 50.63], [-2.54, 0.98, 50.59], [-6.41, -2.09, 50.59], [-2.72, 4.96, 49.89], [-0.12, 0.52, 49.37], [-4.03, -1.6, 49.29], [-0.06, 4.88, 49.29], [-4.13, 2.75, 49.29], [-5.42, 0.54, 48.83], [-0.16, 2.69, 47.94], [-6.08, 3.89, 47.98], [-2.05, -0.59, 47.96], [-2.84, 2.75, 47.07], [-4.7, 6.13, 47.06], [-0.74, 5.98, 47.05], [-5.39, 0.53, 46.04], [-2.77, 4.96, 45.65], [-6.73, 2.74, 45.64], [-2.77, 0.53, 45.65], [-6.74, -1.68, 45.64], [-0.15, 0.52, 45.19], [-2.75, 7.16, 44.24], [-0.8, 3.83, 44.25], [-4.76, 3.87, 44.26], [-5.43, -1.68, 43.32], [-7.38, 1.66, 43.3], [-3.42, 1.61, 43.3], [-0.11, 0.53, 42.36], [-5.41, 0.53, 41.91], [-1.45, 2.74, 41.91], [-5.41, 4.95, 41.92], [-1.45, 7.17, 41.91], [-2.79, 4.95, 41.46], [-5.39, 2.74, 40.5], [-3.45, -0.6, 40.52], [-7.4, -0.56, 40.53], [-0.15, 7.17, 39.59], [-2.1, 1.66, 39.57], [-6.06, -2.82, 39.57], [-2.75, 4.96, 38.63], [-0.13, 0.53, 38.18], [-4.09, -1.68, 38.18], [-0.13, 4.95, 38.19], [-4.09, 2.74, 38.18], [-5.43, 0.52, 37.73], [-0.11, 2.74, 36.77], [-6.09, 3.83, 36.79], [-2.12, -0.56, 36.8], [-2.79, 2.75, 35.86], [-4.74, 6.08, 35.84], [-0.78, 6.03, 35.84], [-5.39, 0.53, 34.9], [-2.77, 4.96, 34.45], [-6.74, 2.73, 34.47], [-2.78, 0.53, 34.47], [-6.73, -1.68, 34.47], [-0.16, 0.53, 34.08], [-2.69, 7.16, 33.01], [-0.85, 3.77, 33.03], [-4.82, 3.94, 33.05], [-5.38, -1.64, 32.15], [-7.38, 1.58, 32.13], [-3.51, 1.66, 32.16], [-0.13, 0.54, 31.3], [-5.43, 0.52, 30.74], [-1.52, 2.65, 30.81], [-5.52, 5.03, 30.81], [-1.36, 7.18, 30.78], [-2.83, 4.96, 30.09], [-6.31, 2.76, 29.47], [-3.01, 0.12, 29.52], [-7.06, -1.28, 29.47]], "relaxed_positions_A": [[-1.0, 3.97, 6.97], [-2.98, 2.23, 7.33], [-1.0, 4.43, 9.53], [-2.98, 1.74, 9.88], [-0.99, 2.77, 12.58], [-2.97, 0.07, 12.92], [-0.99, 2.28, 15.17], [-2.97, 0.56, 15.51], [-0.99, 3.87, 18.16], [-2.97, 2.14, 18.51], [-0.99, 4.36, 20.75], [-2.97, 1.66, 21.1], [-0.97, 2.85, 23.76], [-2.96, 0.06, 23.99], [-1.06, 2.28, 26.33], [-2.9, 0.5, 26.51], [-1.0, -0.46, 6.97], [-2.98, 6.66, 7.33], [-1.0, 0.01, 9.53], [-2.98, 6.16, 9.88], [-0.99, 7.2, 12.58], [-2.97, 4.5, 12.92], [-0.99, 6.71, 15.17], [-2.97, 4.98, 15.51], [-0.99, 8.3, 18.16], [-2.97, 6.57, 18.51], [-0.99, -0.07, 20.75], [-2.97, 6.08, 21.1], [-0.93, 7.21, 23.77], [-2.95, 4.55, 24.1], [-1.09, 6.9, 26.37], [-2.96, 5.05, 26.72], [-4.96, -0.46, 6.97], [-6.94, -2.19, 7.33], [-4.96, 0.01, 9.53], [-6.94, -2.69, 9.88], [-4.95, -1.66, 12.58], [-6.93, 4.5, 12.92], [-4.95, -2.14, 15.17], [-6.93, -3.87, 15.51], [-4.95, -0.56, 18.16], [-6.93, -2.28, 18.51], [-4.95, -0.07, 20.75], [-6.93, -2.77, 21.1], [-5.0, -1.65, 23.79], [-6.88, 4.52, 24.2], [-4.87, -2.02, 26.38], [-6.9, -3.7, 26.84], [-4.96, 3.97, 6.97], [-6.94, 2.23, 7.33], [-4.96, 4.43, 9.53], [-6.94, 1.74, 9.88], [-4.95, 2.77, 12.58], [-6.93, 0.07, 12.92], [-4.95, 2.28, 15.17], [-6.93, 0.56, 15.51], [-4.95, 3.87, 18.16], [-6.93, 2.14, 18.51], [-4.95, 4.36, 20.75], [-6.93, 1.66, 21.1], [-4.93, 2.82, 23.79], [-6.94, 0.1, 24.23], [-4.81, 2.25, 26.38], [-6.97, 0.78, 26.87], [-7.34, 2.63, 50.54], [-2.58, 0.93, 50.5], [-6.45, -2.14, 50.5], [-2.76, 4.91, 49.8], [-0.16, 0.47, 49.28], [-4.07, -1.65, 49.2], [-0.1, 4.82, 49.2], [-4.17, 2.69, 49.2], [-5.46, 0.49, 48.74], [-0.2, 2.64, 47.85], [-6.12, 3.83, 47.9], [-2.09, -0.64, 47.88], [-2.87, 2.7, 46.98], [-4.74, 6.08, 46.97], [-0.78, 5.93, 46.96], [-5.43, 0.48, 45.95], [-2.81, 4.9, 45.56], [-6.77, 2.69, 45.56], [-2.81, 0.47, 45.56], [-6.77, -1.74, 45.56], [-0.19, 0.47, 45.11], [-2.79, 7.11, 44.15], [-0.84, 3.77, 44.17], [-4.8, 3.82, 44.17], [-5.47, -1.73, 43.24], [-7.42, 1.61, 43.22], [-3.46, 1.56, 43.22], [-0.15, 0.48, 42.28], [-5.45, 0.48, 41.83], [-1.49, 2.69, 41.83], [-5.45, 4.9, 41.83], [-1.49, 7.12, 41.83], [-2.83, 4.9, 41.38], [-5.43, 2.68, 40.42], [-3.48, -0.65, 40.44], [-7.44, -0.61, 40.44], [-0.19, 7.12, 39.51], [-2.14, 1.61, 39.49], [-6.1, -2.87, 39.49], [-2.79, 4.91, 38.54], [-0.17, 0.48, 38.1], [-4.13, -1.74, 38.1], [-0.17, 4.9, 38.1], [-4.13, 2.69, 38.09], [-5.47, 0.47, 37.64], [-0.15, 2.68, 36.69], [-6.13, 3.77, 36.71], [-2.16, -0.61, 36.71], [-2.83, 2.69, 35.78], [-4.78, 6.03, 35.76], [-0.82, 5.98, 35.76], [-5.43, 0.48, 34.81], [-2.81, 4.9, 34.35], [-6.78, 2.68, 34.37], [-2.82, 0.48, 34.37], [-6.77, -1.74, 34.37], [-0.2, 0.47, 34.0], [-2.72, 7.1, 32.91], [-0.91, 3.69, 32.94], [-4.86, 3.91, 32.95], [-5.41, -1.68, 32.08], [-7.43, 1.5, 32.07], [-3.58, 1.61, 32.08], [-0.17, 0.49, 31.21], [-5.49, 0.46, 30.65], [-1.62, 2.54, 30.69], [-5.57, 5.04, 30.69], [-1.34, 7.11, 30.65], [-2.88, 4.89, 30.02], [-6.49, 2.69, 29.39], [-3.01, 0.1, 29.46], [-7.1, -1.39, 29.38]], "largest_force_eV_per_A": 0.077}, "notes_on_the_results": {"warnings": ["Alone, the slab of RuTe₂ has states deep in its gap, as a face that isn't fully reconstructed does. Its bare levels, the dipole and the work may therefore be far from a real surface's, and so may the line-up where the crystals hardly bond.", "In r²SCAN's narrower gaps the two crystals' bands overlap, so charge that passes between them may make the offsets too small."]}, "run_times": ["structure search with the learned potential PET-MAD and D3 (136 atoms): 408 s on 16 vCPUs (AMD EPYC).", "r²SCAN+rVV10 potentials and edges of a bulk crystal in our DFT code, 2 runs (8 to 12 atoms): 8 to 9 s each on 16 vCPUs (AMD EPYC, Intel Xeon).", "HSE06 band edges of a bulk crystal in our DFT code, 2 runs (8 to 12 atoms): 16 to 20 s each on 16 vCPUs (Intel Xeon).", "r²SCAN+rVV10 relaxation of a slab in our DFT code, 5 runs (64 to 136 atoms): 65 to 644 s each on 16 vCPUs (AMD EPYC, Intel Xeon).", "r²SCAN+rVV10 single point of a slab in our DFT code, 5 runs (64 to 136 atoms): 71 to 464 s each on 16 vCPUs (AMD EPYC, Intel Xeon)."]}